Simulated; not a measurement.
{"formula": "Hf4NbGa3", "space_group": "I4/mcm", "property": "magnetic ground state among collinear orders", "method": {"name": "r²SCAN", "program": "dft", "known_error": "On metals with no moment on V to Ni or in an f shell in our tests, it told rightly whether a magnet has a net moment or is an antiferromagnet in 4 of 7, gave moments to 7 of 18 that have no magnetic order, and made weak magnets' moments several times too large. Its competing phases and elements may have used any of our builds. Put on one zero, their energies agreed within 0.13 meV per atom in nine of ten, but about one magnetic run in fifty ended in another state."}, "notes": ["The moments are spins alone, and a site's is that within a sphere whose radius is about 0.4 of its atom's shortest bond.", "The values with spin–orbit coupling rest on a further run, with no atom moved and the spins started along c. All the others leave it out."], "caution": "Some of these results are doubtful; see the notes after them.", "structure": {"cell": {"a": 10.624, "c": 5.296}, "sites": [["Hf", "16k", 0.079, 0.2202, 0], ["Nb", "4b", 0, 0.5, 0.25], ["Ga", "4a", 0, 0, 0.25], ["Ga", "8h", 0.1611, 0.6611, 0]], "relaxed_in": "r²SCAN", "starting_structure": "a guess, made by putting other elements into another crystal's structure, and relaxing or resizing it with learned potentials"}, "values": {"magnetic_order": "ferrimagnetic", "kind_of_order_is_decided_in_this_method": false, "net_moment_μB_per_formula_unit": 1.45, "magnetisation_T": 0.11, "site_moments_μB": {"Hf": 0.22, "Nb": -0.11}, "spin_polarisation_at_fermi_level_percent": -28, "with_spin_orbit": {"sizes_of_spin_moments_μB": {"Hf": 0.2}, "net_spin_moment_μB_per_formula_unit": 1.3}, "without_it_on_the_same_k_points": {"sizes_of_spin_moments_μB": {"Hf": 0.21}, "net_spin_moment_μB_per_formula_unit": 1.33}, "list_of_orders": [{"order": "parallel spins on Hf with Nb opposed", "energy_meV_per_magnetic_atom": 0}, {"order": "spins opposed in all of the Hf–Hf pairs at 3.39 Å and all at 3.52 Å", "energy_meV_per_magnetic_atom": 1.8}, {"order": "spins opposed in all of the Hf–Hf pairs at 3.39 Å (0.2 μB on only 1/4 of the Hf)", "energy_meV_per_magnetic_atom": 8.4}, {"order": "parallel spins on Hf with the smaller Hf opposed (0.2 μB on only 1/4 of the Hf)", "energy_meV_per_magnetic_atom": 8.4}]}, "ground_state": {"method": "r²SCAN", "program": "dft", "energy_above_hull_meV_per_atom": 25}, "notes_on_the_results": {"notes": ["By their coarse meshes of k-points, the list's energies can be several meV off.", "The polarisation is averaged over about 0.1 eV, and is negative since it favours the minority spin.", "The magnetic order is undecided, since the lowest states are too close to rank with confidence. One of them has opposed spins and no net moment, and the values are for another. Spins are parallel out to 3.13 Å, and opposed in all of the Hf–Nb pairs at 3.36 Å and in none of the Hf–Hf pairs at 3.39 Å. DFT often gives a metal weak moments that the real one lacks, so this one's may not be real.", "This is the lowest state found from 32 collinear starts. The list's distances and energies, per Hf or Nb atom, are from rougher runs with fewer k-points, on the structure relaxed from parallel spins. With the two compared states relaxed and with the full k-points, the best other state whose large spins aren't parallel lies 1.9 meV per Hf or Nb atom higher. The list leaves out the state without moments, which lies at +10.9."]}}